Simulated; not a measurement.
{"material": "amorphous Ge₄₀Sb₁₁S₄₉", "family": "chalcogenide glasses", "design": {"Ge": 40, "As": 0, "Sb": 11, "Si": 0, "Ga": 0, "chalcogens": {"S": 100}}, "nominal_atomic_percent": {"Ge": 40, "Sb": 11, "S": 49.0}, "method": "One small cell of this glass, which a learned potential quenched from the melt. r²SCAN-D3 in the DFT code relaxed the atoms without spin, in a cell whose volume the potential had set, and HSE06 was run on the result. A gap lies between a cell's highest filled and lowest empty levels at Γ. The gap without tail states leaves about four orbitals per hundred atoms out of each band. The formation energy is from the elements' crystals, with no correction. The quench is many orders of magnitude faster than any real melt's, and the glass has no hydrogen or pores, so a deposited film may be denser or lighter. This composition may crystallise or unmix when it is really melted. In tests r²SCAN-D3 lowered the potential's resting cells by 20 to 75 meV/atom, so the potential's structures are approximate.", "check_against_measurements": "None of these values has been checked against measurements.", "atoms_in_the_cell": {"Ge": 32, "S": 39, "Sb": 10}, "shows_crystalline_order": false, "formation_energy_ev_per_atom": -0.163, "r2scan_gap_ev": 0.379, "r2scan_gap_without_tail_states_ev": 1.539, "hse06_gap_ev": 0.648, "hse06_gap_without_tail_states_ev": 1.964, "relaxation": {"converged": true, "steps": 14, "energy_change_ev": -2.465, "largest_force_left_ev_per_angstrom": 0.05}, "structure_from_the_learned_potential": {"cubic_cell_side_angstrom": 12.775, "positions_angstrom": {"Ge": [[9.256, 0.983, 11.494], [6.192, 8.127, 4.062], [0.044, 7.952, 2.671], [10.689, 6.059, 7.594], [12.342, 10.218, 1.652], [0.03, 4.152, 10.529], [3.545, 5.781, 4.559], [12.707, 0.165, 11.092], [0.099, 6.148, 6.041], [1.37, 3.115, 12.423], [5.465, 6.684, 11.12], [9.712, 5.591, 11.141], [7.903, 7.347, 11.505], [12.723, 2.675, 4.921], [5.968, 5.413, 7.066], [8.536, 10.666, 1.38], [7.343, 0.305, 8.012], [3.716, 3.771, 9.913], [4.705, 10.233, 4.188], [2.484, 11.045, 9.815], [10.019, 11.491, 5.893], [12.439, 5.423, 1.851], [0.447, 9.616, 6.015], [4.203, 9.681, 0.574], [2.266, 7.296, 11.039], [8.132, 8.164, 1.046], [2.153, 10.197, 4.274], [8.48, 7.723, 6.527], [9.492, 11.2, 11.915], [8.533, 4.81, 2.603], [2.834, 2.433, 6.538], [9.256, 3.467, 12.477]], "S": [[4.16, 8.097, 9.793], [10.052, 8.249, 8.03], [6.58, 7.619, 7.651], [1.624, 4.177, 1.608], [2.976, 11.465, 12.158], [0.448, 1.164, 0.274], [6.133, 7.588, 1.868], [9.491, 4.736, 9.078], [4.276, 2.419, 8.208], [5.963, 11.589, 5.517], [7.482, 1.349, 10.1], [9.669, 6.781, 1.915], [2.488, 0.387, 5.66], [10.51, 3.542, 1.667], [3.769, 6.331, 12.538], [2.244, 8.244, 3.057], [11.863, 8.128, 4.868], [11.033, 1.312, 10.108], [9.151, 11.741, 8.027], [3.488, 2.612, 11.792], [0.797, 3.216, 6.985], [4.646, 11.727, 9.113], [9.18, 5.713, 5.887], [12.161, 4.775, 4.22], [4.82, 11.254, 2.193], [5.966, 5.868, 4.604], [6.213, 10.366, 12.009], [10.429, 10.776, 2.76], [1.974, 5.201, 9.602], [3.683, 3.359, 4.636], [1.029, 11.567, 2.818], [8.246, 8.891, 4.651], [1.458, 0.369, 9.515], [1.092, 8.451, 7.86], [12.165, 11.398, 6.767], [3.556, 5.926, 6.965], [7.344, 4.163, 0.668], [5.741, 4.741, 10.012], [11.921, 6.091, 11.432]], "Sb": [[10.407, 0.907, 2.433], [7.654, 0.502, 1.819], [6.07, 0.909, 4.27], [1.998, 1.51, 3.507], [10.251, 1.417, 5.24], [5.145, 12.557, 11.325], [3.506, 8.439, 7.277], [12.006, 10.412, 11.716], [8.013, 9.71, 10.221], [7.668, 2.341, 6.178]]}}, "structure_relaxed_by_dft": {"cubic_cell_side_angstrom": 12.775, "positions_angstrom": {"Ge": [[9.005, 0.909, 11.408], [6.075, 8.389, 4.004], [0.141, 7.882, 2.529], [10.632, 6.085, 7.389], [12.411, 10.227, 1.714], [12.768, 4.122, 10.496], [3.098, 6.026, 5.023], [12.636, 0.373, 11.33], [0.146, 5.946, 5.945], [1.361, 3.24, 12.493], [5.71, 6.484, 11.17], [9.626, 5.411, 11.098], [8.034, 7.421, 11.477], [12.511, 2.663, 4.851], [6.203, 5.35, 6.843], [8.712, 10.531, 1.285], [7.748, 12.735, 7.683], [3.71, 3.847, 10.053], [4.693, 10.508, 4.013], [2.228, 11.171, 9.768], [10.509, 11.031, 6.185], [12.159, 5.381, 1.747], [0.809, 9.45, 5.963], [4.118, 9.776, 0.363], [2.438, 7.138, 11.448], [8.165, 8.101, 1.08], [2.287, 10.03, 4.053], [8.405, 7.84, 6.511], [9.539, 11.175, 11.831], [8.304, 4.649, 2.588], [2.527, 2.433, 6.683], [8.724, 3.353, 12.405]], "S": [[4.251, 8.128, 10.128], [10.115, 8.323, 7.871], [6.686, 7.466, 7.872], [1.592, 4.388, 1.685], [2.86, 11.485, 12.089], [0.591, 1.286, 0.493], [6.071, 7.913, 1.824], [9.698, 4.699, 8.961], [4.016, 2.415, 8.307], [5.78, 11.713, 5.51], [7.372, 0.931, 9.838], [9.512, 6.772, 2.197], [2.595, 0.579, 5.512], [10.094, 3.291, 1.48], [4.129, 6.165, 12.68], [2.39, 8.249, 2.691], [12.124, 8.067, 4.815], [10.959, 1.665, 10.546], [9.857, 11.971, 8.179], [3.54, 2.734, 11.934], [0.404, 3.023, 7.016], [4.434, 11.67, 8.9], [8.995, 5.846, 5.772], [11.721, 4.71, 4.29], [4.746, 11.446, 2.0], [5.684, 6.231, 4.576], [6.324, 10.567, 11.972], [10.446, 10.685, 2.76], [2.027, 5.328, 9.824], [3.381, 3.619, 4.887], [1.076, 11.56, 2.896], [8.031, 9.2, 4.815], [1.319, 0.618, 9.714], [1.378, 8.217, 7.746], [12.711, 11.242, 6.85], [3.805, 5.847, 7.287], [6.96, 4.262, 0.656], [5.799, 4.666, 9.87], [11.763, 5.975, 11.657]], "Sb": [[10.321, 0.69, 2.08], [7.49, 0.123, 1.769], [6.228, 1.029, 4.247], [1.986, 1.982, 3.466], [10.491, 0.885, 4.905], [5.069, 12.579, 11.039], [3.896, 8.308, 7.651], [12.121, 10.572, 11.766], [7.908, 9.799, 10.152], [8.219, 2.199, 5.923]]}}, "run_times": ["a learned potential's quench at 0.5 K/ps in LAMMPS, 4 melts to a run, 4 runs (400 atoms): 6,328 to 6,832 s each on 4 vCPUs (AMD EPYC).", "a learned potential's quench of 6 small cells in LAMMPS (79 atoms): 219 s on 4 vCPUs (AMD EPYC).", "r²SCAN-D3 relaxation, 6 runs (77 to 82 atoms): 95 to 234 s each on 16 vCPUs (Intel Xeon).", "r²SCAN-D3 single point, 6 runs (77 to 82 atoms): 8 to 20 s each on 16 vCPUs (Intel Xeon).", "HSE06 single point, 6 runs (77 to 82 atoms): 19 to 39 s each on 16 vCPUs (Intel Xeon)."]}